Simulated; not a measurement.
{"material": "Fm-3m ScSe(100) on P4₁2₁2 TeO₂(100)", "family": "metals on semiconductors and insulators", "design": {"substrate": "TeO2", "film": "ScSe", "fit": 1}, "method": "One abrupt interface between two stoichiometric slabs in vacuum, at 0 K, with the film strained to the substrate. Indices are on the axes of each space group's standard setting. Each crystal was relaxed beforehand in r²SCAN+rVV10 in VASP. The learned potential PET-MAD ranked its faces and endings, and with D3 chose the arrangement, and but for magnetic metals and some other magnets set the film's thinning and inner displacements and each slab's far face, which DFT holds as they are. r²SCAN+rVV10 in our DFT code (PAW, 480 eV, dipole correction) relaxed up to 6 Å on each side of the interface, and the same atoms of each slab alone, for up to three pairs of endings. The values are those of the pair with the highest work of separation less the cost of its two cuts, which is the potential's less what the bare slabs gain in DFT. Band edges are those of the unstrained bulk crystals in HSE06, plus any spin–orbit shift from r²SCAN in VASP, lined up by the atoms' potentials in each slab's middle, and followed to the interface along any field there.", "check_against_measurements": {"summary": "The barriers were compared with published measurements on 249 pairs, whatever face was measured and with a pair's two barriers related by its measured gap, and were 0.45 eV off for electrons and 0.53 for holes (root mean square), with the largest misses on wide gaps. Their differences between two substrates under one metal beat predicting none, though for electrons only narrowly without the gaps of over 5 eV, but those between two metals on one substrate didn't: they were 0.44 eV off against 0.38, though 70% of those measured at 0.2 eV or more had the right sign. The works were compared with those of 62 pairs, mostly from liquid drops on ceramics or glass and then raised by 28% (the median by which the solid metals' calculated surface energies exceed their liquids' measured surface tensions), and were 0.76 J/m² too high on average, most of all on nitrides, SiC and diamond, and their differences were worse than predicting none (1.04 against 0.54 J/m²). The dipole is unchecked. Where two metals' barriers were calculated to differ by 0.65 eV or more, the measured difference was typically a third of that, so a ranking of metals is the calculation's, and may not hold in real contacts. The 25 electron barriers that were calculated at 0.6 eV or less, with 1.5 eV or more for holes, were 0.5 eV too low on average. About a fifth of the library was added after this comparison: most of its magnets, ordered alloys and semimetals, every crystal of over 24 atoms, and those with Pr, Nd or a noble gas. Eleven electron barriers with those metals, seven of them Cr's, were then 0.77 eV off, or 0.43 without Cr on BN, which was 2.2 eV too low. Three more were stopped unfinished.", "properties": {"electron barrier": {"bar": "missed, with an error in a change of substrate of 0.63 eV, against a bar of 0.40 and 1.31 for predicting no change", "least_change_taken_as_resolved": "0.65 eV"}, "hole barrier": {"bar": "missed, with an error in a change of substrate of 0.80 eV, against a bar of 0.40 and 1.71 for predicting no change", "least_change_taken_as_resolved": "0.8 eV"}}, "failed": {"a barrier's change between two metals on one substrate": "an error of 0.44 eV, against a bar of 0.40 and 0.38 for predicting no change", "work of separation": "an error in a change of 1.04 J/m², against a bar of 0.45 and 0.54 for predicting no change"}}, "known_limit": "Against measurements of liquid metals on crystals with a gap, this method's works of separation did worse than predicting no change. They are those of ideal, clean faces, and can be many times the measured ones, above all on diamond, SiC and nitrides.", "warnings": ["Nothing tests how far the two crystals would react in time, or whether this interface could be grown. Other faces, endings or oxygen contents can give very different values."], "caution": "Some of these results are doubtful; see the notes after them.", "substrate": {"formula": "TeO2", "space_group": "P4_12_12", "lattice_lengths_A": [4.776, 4.776, 7.6], "face": "(100)", "cells_in_the_ending": 1, "outer_planes_before_relaxing": "Te, O at 0.5 Å, O₂ at 1.1 Å, O at 1.6 Å (the cut goes through a plane of Te₂, and leaves it partly filled, with Te)", "on_the_relaxed_bare_face": "each element's outermost atom lies at a depth of 0.0 Å for Te and 0.2 Å for O", "hse06_gap_eV": 4.13, "r2scan_rvv10_gap_without_spin_orbit_coupling_eV": 3.46, "spin_orbit_coupling_included": true, "bare_ionisation_energy_eV": 6.53, "bare_electron_affinity_eV": 2.41}, "film": {"formula": "ScSe", "space_group": "Fm-3m", "lattice_lengths_A": [5.454, 5.454, 5.454], "face": "(100)", "cells_in_the_ending": 1, "outer_planes_before_relaxing": "ScSe, ScSe at 2.7 Å", "on_the_relaxed_bare_face": "each element's outermost atom lies at a depth of 0.0 Å for Se and 0.4 Å for Sc", "note": "The lattice lengths are the unstrained crystal's, and the bare levels the strained film's.", "bare_work_function_eV": 2.98}, "fit": "7 cells of ScSe(100) on 3 of TeO₂(100), with [01-3] along [011], in 108.9 Å² and 214 atoms; the film is strained by +4.9% and −0.3% in the plane and −0.5% along its normal", "values": {"electron_barrier_eV": 1.09, "hole_barrier_eV": 3.04, "work_of_separation_J_per_m2": 1.83, "shortest_distance_across_A": 1.83, "interface_dipole_eV": -0.52}, "standard_errors": {}, "definitions": {"electron_barrier_eV": "The substrate's conduction edge less the Fermi level.", "hole_barrier_eV": "The Fermi level less the substrate's valence edge.", "work_of_separation_J_per_m2": "The energy to part the interface into two relaxed slabs, with the film still strained.", "shortest_distance_across_A": "The shortest distance between an atom of the substrate and one of the film.", "interface_dipole_eV": "How far joining raises the film's levels against the substrate's, from where a common vacuum level puts them."}, "search": ["the learned potential PET-MAD, with D3's dispersion, relaxed 32 placings, and has a work of separation of 1.58 J/m² for this one", "TeO₂ ends, before relaxing and in one cell of its face, in Te, O at 0.5 Å, O₂ at 1.1 Å, O at 1.6 Å (the cut goes through a plane of Te₂, and leaves it partly filled, with Te)", "ScSe ends, before relaxing and in one cell of its face, in ScSe, ScSe at 2.7 Å"], "other_endings": [], "bonding": "shortest distance across 1.83 Å (Sc–O, the film's atom first); contacts within 1.17 times their covalent radii and 0.7 Å of both atoms' shortest: Sc–O 6.4 per nm² at 1.83–2.10 Å, Sc–Te 2.8 per nm² at 2.77–3.24 Å", "structure": {"cell_A": [[4.776, 7.6, 0.0], [-9.552, 7.6, 0.0], [0.0, 0.0, 46.08]], "symbols": "Te O O O O Te Te O O O O Te Te O O O O Te Te O O O O Te Te O O O O Te Te O O O O Te Te O O O O Te Te O O O O Te Te O O O O Te Te O O O O Te Te O O O O Te Te O O O O Te Te O O O O Te Te O O O O Te Te O O O O Te Te O O O O Te Te O O O O Te Te O O O O Te Te O O O O Te Te O O O O Te Te O O O O Te Te O O O O Te Te O O O O Te Te O O O O Te Sc Se Sc Se Sc Se Sc Se Sc Se Sc Se Sc Se Sc Se Sc Se Sc Se Sc Se Sc Se Sc Se Sc Se Sc Se Sc Se Sc Se Sc Se Sc Se Sc Se Sc Se Sc Se Sc Se Sc Se Sc Se Sc Se Sc Se Sc Se Sc Se Sc Se Sc Se Sc Se Sc Se Sc Se Sc Se", "substrate_atoms": 144, "positions_from_the_learned_potential_A": [[-0.1, 7.51, 6.99], [-6.37, 6.4, 7.16], [-3.12, 11.74, 7.96], [-0.72, 9.11, 7.72], [-8.67, 6.99, 8.55], [-2.53, 13.15, 8.94], [-2.3, 9.63, 9.2], [-1.15, 11.01, 9.78], [-4.05, 12.85, 10.38], [-1.66, 8.18, 10.29], [-3.53, 10.01, 10.84], [-4.66, 11.42, 11.45], [-0.13, 7.61, 11.61], [-6.03, 6.19, 12.16], [-3.04, 11.89, 12.71], [-0.66, 9.01, 12.78], [-8.4, 7.11, 13.28], [-2.5, 13.3, 13.83], [-2.28, 9.5, 14.05], [-1.16, 10.91, 14.6], [-4.12, 12.81, 15.09], [-1.73, 8.09, 15.17], [-3.54, 9.99, 15.67], [-4.67, 11.4, 16.22], [-0.11, 7.6, 16.44], [-6.01, 6.19, 16.98], [-3.04, 11.89, 17.48], [-0.66, 9.01, 17.56], [-8.4, 7.11, 18.06], [-2.5, 13.3, 18.61], [-2.28, 9.5, 18.82], [-1.16, 10.91, 19.37], [-4.12, 12.81, 19.87], [-1.73, 8.09, 19.95], [-3.53, 9.95, 20.5], [-4.67, 11.4, 21.0], [-0.13, 7.63, 21.23], [-5.97, 6.2, 21.75], [-3.12, 11.85, 22.47], [-0.91, 8.79, 22.64], [-8.34, 7.13, 22.87], [-7.16, 5.76, 23.38], [-2.43, 9.2, 23.91], [-1.53, 10.62, 24.72], [-3.27, 13.99, 25.6], [-1.86, 7.93, 25.2], [-4.14, 10.76, 26.11], [-4.77, 12.54, 25.5], [-4.88, 7.51, 6.99], [3.18, 6.4, 7.16], [1.65, 4.14, 7.96], [-5.49, 9.11, 7.72], [0.88, 6.99, 8.55], [2.24, 5.55, 8.94], [-7.08, 9.63, 9.2], [-5.93, 11.01, 9.78], [0.72, 5.25, 10.38], [-6.43, 8.18, 10.29], [1.24, 2.41, 10.84], [0.12, 3.82, 11.45], [-4.91, 7.61, 11.61], [3.52, 6.19, 12.16], [1.73, 4.29, 12.71], [-5.43, 9.01, 12.78], [1.16, 7.11, 13.28], [2.28, 5.7, 13.83], [-7.05, 9.5, 14.05], [-5.93, 10.91, 14.6], [0.66, 5.21, 15.09], [-6.51, 8.09, 15.17], [1.23, 2.39, 15.67], [0.11, 3.8, 16.22], [-4.88, 7.6, 16.44], [3.54, 6.19, 16.98], [1.73, 4.29, 17.48], [-5.43, 9.01, 17.56], [1.16, 7.11, 18.06], [2.28, 5.7, 18.61], [-7.05, 9.5, 18.82], [-5.93, 10.91, 19.37], [0.66, 5.21, 19.87], [-6.51, 8.09, 19.95], [1.2, 2.31, 20.48], [0.11, 3.78, 20.99], [-4.86, 7.62, 21.13], [3.55, 6.11, 21.81], [1.75, 4.22, 22.15], [-5.37, 9.02, 22.32], [1.06, 6.98, 22.84], [2.25, 5.53, 23.41], [-7.03, 9.46, 23.45], [-6.27, 11.04, 24.19], [0.64, 4.92, 24.64], [-6.25, 8.31, 24.77], [1.1, 1.93, 25.24], [0.02, 3.46, 25.67], [4.68, 7.51, 6.99], [-1.59, 6.4, 7.16], [-3.12, 4.14, 7.96], [-0.72, 1.51, 7.72], [-3.89, 6.99, 8.55], [-2.53, 5.55, 8.94], [-2.3, 2.03, 9.2], [-1.15, 3.41, 9.78], [-4.05, 5.25, 10.38], [3.12, 8.18, 10.29], [1.24, 10.01, 10.84], [-4.66, 3.82, 11.45], [4.64, 7.61, 11.61], [-1.26, 6.19, 12.16], [-3.04, 4.29, 12.71], [-0.66, 1.41, 12.78], [-3.62, 7.11, 13.28], [-2.5, 5.7, 13.83], [-2.28, 1.9, 14.05], [-1.16, 3.31, 14.6], [-4.12, 5.21, 15.09], [3.04, 8.09, 15.17], [1.23, 9.99, 15.67], [-4.67, 3.8, 16.22], [4.67, 7.6, 16.44], [-1.23, 6.19, 16.98], [-3.04, 4.29, 17.48], [-0.66, 1.41, 17.56], [-3.62, 7.11, 18.06], [-2.5, 5.7, 18.61], [-2.28, 1.9, 18.82], [-1.16, 3.31, 19.37], [-4.12, 5.21, 19.87], [3.04, 8.09, 19.95], [1.21, 9.96, 20.55], [-4.69, 3.8, 21.0], [4.57, 7.6, 21.27], [-1.26, 6.13, 21.55], [-3.08, 4.25, 22.39], [-0.87, 1.27, 22.54], [-3.53, 7.08, 22.91], [-2.27, 5.7, 23.26], [2.34, 9.13, 23.85], [-1.35, 3.13, 24.35], [-2.94, 5.46, 25.57], [2.92, 7.92, 25.08], [1.11, 9.93, 25.75], [-4.6, 4.13, 25.35], [0.04, 3.68, 38.77], [0.72, 6.39, 39.09], [0.72, 6.39, 36.33], [0.04, 3.68, 36.21], [0.04, 3.68, 33.58], [0.72, 6.4, 33.58], [0.68, 6.39, 30.82], [0.05, 3.68, 30.98], [-0.0, 3.73, 28.43], [0.69, 6.44, 28.0], [-2.0, 6.94, 38.77], [-1.32, 9.65, 39.09], [-1.32, 9.65, 36.33], [-2.01, 6.93, 36.21], [-2.01, 6.94, 33.58], [-1.33, 9.65, 33.58], [-1.31, 9.62, 30.89], [-2.02, 6.94, 30.83], [-2.29, 6.78, 26.75], [-1.32, 9.68, 28.17], [1.41, 9.11, 38.77], [-2.69, 4.22, 39.09], [-2.69, 4.22, 36.33], [1.4, 9.11, 36.21], [1.4, 9.11, 33.58], [-2.69, 4.22, 33.58], [-2.65, 4.23, 30.95], [1.4, 9.09, 30.79], [1.4, 9.21, 27.54], [-2.71, 4.19, 28.32], [-4.05, 10.19, 38.77], [-3.37, 12.91, 39.09], [-3.37, 12.91, 36.33], [-4.05, 10.19, 36.21], [-4.05, 10.2, 33.58], [-3.37, 12.91, 33.58], [-3.37, 12.94, 30.97], [-4.06, 10.18, 30.84], [-4.03, 10.32, 27.94], [-3.32, 12.94, 28.41], [-5.42, 4.77, 38.77], [-4.73, 7.48, 39.09], [-4.73, 7.48, 36.33], [-5.42, 4.76, 36.21], [-5.42, 4.77, 33.58], [-4.74, 7.48, 33.58], [-4.74, 7.48, 30.84], [-5.41, 4.77, 30.89], [-5.44, 4.73, 28.22], [-4.74, 7.46, 27.94], [3.45, 5.85, 38.77], [-0.64, 0.96, 39.09], [-0.64, 0.96, 36.33], [3.45, 5.85, 36.21], [3.45, 5.85, 33.58], [-0.64, 0.97, 33.58], [-0.62, 0.97, 30.84], [3.42, 5.85, 30.85], [3.45, 5.84, 28.16], [-0.68, 0.96, 28.1], [-7.46, 8.02, 38.77], [-6.78, 10.74, 39.09], [-6.78, 10.74, 36.33], [-7.47, 8.02, 36.21], [-7.47, 8.02, 33.58], [-6.78, 10.74, 33.58], [-6.81, 10.72, 30.85], [-7.46, 8.03, 30.84], [-7.35, 8.1, 26.36], [-6.81, 10.76, 28.12]], "relaxed_positions_A": [[-0.1, 7.51, 6.99], [-6.37, 6.4, 7.16], [-3.12, 11.74, 7.96], [-0.72, 9.11, 7.72], [-8.67, 6.99, 8.55], [-2.53, 13.15, 8.94], [-2.3, 9.63, 9.2], [-1.15, 11.01, 9.78], [-4.05, 12.85, 10.38], [-1.66, 8.18, 10.29], [-3.53, 10.01, 10.84], [-4.66, 11.42, 11.45], [-0.13, 7.61, 11.61], [-6.03, 6.19, 12.16], [-3.04, 11.89, 12.71], [-0.66, 9.01, 12.78], [-8.4, 7.11, 13.28], [-2.5, 13.3, 13.83], [-2.28, 9.5, 14.05], [-1.16, 10.91, 14.6], [-4.12, 12.81, 15.09], [-1.73, 8.09, 15.17], [-3.54, 9.99, 15.67], [-4.67, 11.4, 16.22], [-0.11, 7.6, 16.44], [-6.01, 6.19, 16.98], [-3.04, 11.89, 17.48], [-0.66, 9.01, 17.56], [-8.4, 7.11, 18.06], [-2.5, 13.3, 18.61], [-2.28, 9.5, 18.82], [-1.16, 10.91, 19.37], [-4.12, 12.81, 19.87], [-1.73, 8.09, 19.95], [-3.54, 9.97, 20.46], [-4.65, 11.41, 21.0], [-0.13, 7.57, 21.28], [-5.94, 6.2, 21.8], [-3.03, 11.9, 22.23], [-0.8, 8.92, 22.51], [-8.33, 7.16, 22.86], [-7.22, 5.72, 23.35], [-2.15, 9.57, 23.81], [-1.18, 11.08, 24.19], [-3.26, 14.16, 25.92], [-1.61, 8.48, 25.23], [-3.8, 11.1, 26.18], [-4.59, 12.78, 25.53], [-4.88, 7.51, 6.99], [3.18, 6.4, 7.16], [1.65, 4.14, 7.96], [-5.49, 9.11, 7.72], [0.88, 6.99, 8.55], [2.24, 5.55, 8.94], [-7.08, 9.63, 9.2], [-5.93, 11.01, 9.78], [0.72, 5.25, 10.38], [-6.43, 8.18, 10.29], [1.24, 2.41, 10.84], [0.12, 3.82, 11.45], [-4.91, 7.61, 11.61], [3.52, 6.19, 12.16], [1.73, 4.29, 12.71], [-5.43, 9.01, 12.78], [1.16, 7.11, 13.28], [2.28, 5.7, 13.83], [-7.05, 9.5, 14.05], [-5.93, 10.91, 14.6], [0.66, 5.21, 15.09], [-6.51, 8.09, 15.17], [1.23, 2.39, 15.67], [0.11, 3.8, 16.22], [-4.88, 7.6, 16.44], [3.54, 6.19, 16.98], [1.73, 4.29, 17.48], [-5.43, 9.01, 17.56], [1.16, 7.11, 18.06], [2.28, 5.7, 18.61], [-7.05, 9.5, 18.82], [-5.93, 10.91, 19.37], [0.66, 5.21, 19.87], [-6.51, 8.09, 19.95], [1.21, 2.35, 20.44], [0.11, 3.79, 21.01], [-4.83, 7.61, 21.17], [3.53, 6.19, 21.82], [1.73, 4.26, 22.18], [-5.34, 9.05, 22.29], [1.04, 6.99, 22.9], [2.32, 5.64, 23.36], [-6.84, 9.56, 23.57], [-5.9, 11.06, 24.08], [0.71, 4.92, 24.76], [-6.1, 8.33, 24.82], [1.34, 2.1, 25.43], [0.15, 3.54, 25.84], [4.68, 7.51, 6.99], [-1.59, 6.4, 7.16], [-3.12, 4.14, 7.96], [-0.72, 1.51, 7.72], [-3.89, 6.99, 8.55], [-2.53, 5.55, 8.94], [-2.3, 2.03, 9.2], [-1.15, 3.41, 9.78], [-4.05, 5.25, 10.38], [3.12, 8.18, 10.29], [1.24, 10.01, 10.84], [-4.66, 3.82, 11.45], [4.64, 7.61, 11.61], [-1.26, 6.19, 12.16], [-3.04, 4.29, 12.71], [-0.66, 1.41, 12.78], [-3.62, 7.11, 13.28], [-2.5, 5.7, 13.83], [-2.28, 1.9, 14.05], [-1.16, 3.31, 14.6], [-4.12, 5.21, 15.09], [3.04, 8.09, 15.17], [1.23, 9.99, 15.67], [-4.67, 3.8, 16.22], [4.67, 7.6, 16.44], [-1.23, 6.19, 16.98], [-3.04, 4.29, 17.48], [-0.66, 1.41, 17.56], [-3.62, 7.11, 18.06], [-2.5, 5.7, 18.61], [-2.28, 1.9, 18.82], [-1.16, 3.31, 19.37], [-4.12, 5.21, 19.87], [3.04, 8.09, 19.95], [1.18, 9.93, 20.45], [-4.66, 3.78, 20.99], [4.61, 7.7, 21.32], [-1.27, 6.13, 21.69], [-3.03, 4.23, 22.19], [-0.82, 1.45, 22.39], [-3.54, 7.16, 22.79], [-2.51, 5.65, 23.31], [2.41, 9.07, 24.23], [-1.18, 3.01, 24.57], [-2.75, 6.01, 26.03], [3.32, 7.55, 24.68], [1.68, 9.19, 26.04], [-4.33, 4.83, 25.45], [0.17, 3.76, 38.94], [0.85, 6.47, 39.26], [0.85, 6.47, 36.5], [0.16, 3.76, 36.38], [0.16, 3.76, 33.74], [0.85, 6.48, 33.74], [0.8, 6.4, 30.91], [0.17, 3.76, 31.16], [0.07, 3.72, 28.61], [0.77, 6.46, 28.17], [-1.88, 7.02, 38.94], [-1.2, 9.73, 39.26], [-1.2, 9.73, 36.5], [-1.88, 7.01, 36.38], [-1.88, 7.02, 33.74], [-1.2, 9.73, 33.74], [-1.18, 9.8, 31.01], [-1.9, 7.04, 31.0], [-1.92, 7.41, 26.85], [-1.18, 9.84, 28.29], [1.53, 9.19, 38.94], [-2.56, 4.3, 39.26], [-2.56, 4.3, 36.5], [1.53, 9.19, 36.38], [1.53, 9.19, 33.74], [-2.56, 4.3, 33.74], [-2.49, 4.29, 31.01], [1.52, 9.15, 30.98], [1.57, 9.15, 27.89], [-2.6, 4.16, 28.42], [-3.93, 10.27, 38.94], [-3.24, 12.99, 39.26], [-3.24, 12.99, 36.5], [-3.93, 10.27, 36.38], [-3.93, 10.28, 33.74], [-3.25, 12.99, 33.74], [-3.31, 13.04, 31.1], [-3.94, 10.28, 30.98], [-3.9, 10.47, 28.0], [-3.18, 13.01, 28.56], [-5.29, 4.85, 38.94], [-4.61, 7.56, 39.26], [-4.61, 7.56, 36.5], [-5.29, 4.84, 36.38], [-5.29, 4.85, 33.74], [-4.61, 7.56, 33.74], [-4.62, 7.54, 30.91], [-5.27, 4.87, 31.05], [-5.24, 4.92, 28.38], [-4.58, 7.7, 28.1], [3.58, 5.93, 38.94], [-0.52, 1.04, 39.26], [-0.51, 1.04, 36.5], [3.58, 5.93, 36.38], [3.58, 5.93, 33.74], [-0.52, 1.05, 33.74], [-0.48, 1.1, 30.94], [3.53, 5.94, 31.04], [3.62, 5.93, 28.38], [-0.51, 0.99, 28.25], [-7.34, 8.1, 38.94], [-6.66, 10.82, 39.26], [-6.65, 10.82, 36.5], [-7.34, 8.1, 36.38], [-7.34, 8.1, 33.74], [-6.66, 10.82, 33.74], [-6.73, 10.83, 30.93], [-7.33, 8.12, 31.01], [-7.18, 8.18, 26.44], [-6.67, 10.86, 28.24]], "largest_force_eV_per_A": 0.074}, "notes_on_the_results": {"warnings": ["TeO₂'s bare levels, and so the dipole, are those of its partly filled plane, and may be far from a real surface's. So may the line-up, where the crystals hardly bond.", "The joined cell has rearranged, moving an atom of O in TeO₂ by 2.1 Å and an atom of Sc in ScSe by 1.9 Å, and another search could end elsewhere.", "The crystals have begun to react or mix, and the values include that. These atoms have lost at least half of their shortest bonds to their own crystal, and are bonded to the other: 4 O of TeO₂ (from Te to Sc) and 1 Te of TeO₂ (from O to Sc)."]}, "run_times": ["structure search with the learned potential PET-MAD and D3 (214 atoms): 649 s on 16 vCPUs (AMD EPYC).", "r²SCAN+rVV10 potentials and edges of a bulk crystal in our DFT code (12 atoms): 5 s on 16 vCPUs (AMD EPYC).", "HSE06 band edges of a bulk crystal in our DFT code (12 atoms): 10 s on 16 vCPUs (AMD EPYC).", "r²SCAN+rVV10 relaxation of a slab in our DFT code, 3 runs (70 to 214 atoms): 84 to 1,191 s each on 16 vCPUs (AMD EPYC).", "r²SCAN+rVV10 single point of a slab in our DFT code (214 atoms): 323 s on 60 vCPUs (AMD EPYC).", "r²SCAN+rVV10 single point of a slab in our DFT code, 2 runs (70 to 144 atoms): 89 to 280 s each on 16 vCPUs (AMD EPYC)."]}